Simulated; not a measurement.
{"formula": "Cs3Ge2S4", "space_group": "C2/c", "property": "relaxed structure and formation energy", "method": {"name": "r²SCAN+rVV10", "program": "dft"}, "notes": ["The hull is built from a list of measured and predicted phases of these elements, in the same method. Most of those were relaxed by a learned potential and then loosely by DFT, which in a few left the potential's cell as it was.", "The states at the Fermi level are averaged over about 0.1 eV.", "A label such as Cs1 counts that element's sites, in the structure's order.", "The formation energy is relative to bcc Cs, diamond Ge and orthorhombic S₈.", "Our list of phases has no other structure of this formula, so none was compared."], "caution": "Some of these results are doubtful; see the notes after them.", "structure": {"cell": {"a": 12.693, "b": 10.567, "c": 9.551, "beta": 103.01}, "sites": [["Cs", "4e", 0, 0.128, 0.25], ["Cs", "8f", 0.1456, 0.3597, 0.6519], ["Ge", "8f", 0.1841, 0.1203, 0.9327], ["S", "8f", 0.1345, 0.3103, 0.0313], ["S", "8f", 0.1797, 0.0385, 0.5838]], "relaxed_in": "r²SCAN+rVV10", "before_relaxation": {"source": "a guess, made by putting other elements into a known structure and scaling its cell", "space_group": "C2/c", "cell": {"a": 13.758, "b": 11.554, "c": 8.278, "beta": 96.89}, "sites": [["Cs", "4e", 0, 0.1238, 0.25], ["Cs", "8f", 0.1267, 0.3711, 0.5945], ["Ge", "8f", 0.1948, 0.1215, 0.9121], ["S", "8f", 0.121, 0.3256, 0.0162], ["S", "8f", 0.1703, 0.056, 0.5981]]}}, "values": {"formation_energy_eV_per_atom": -0.925, "energy_above_hull_meV_per_atom": 177, "cohesive_energy_eV_per_atom": 3.45, "band_gap_eV": 0.0, "states_at_fermi_level_per_eV_per_atom": 0.39, "unenhanced_sommerfeld_coefficient_mJ_per_K2_per_mol_of_atoms": 0.91, "density_g_per_cm3": 3.58, "volume_Å3_per_atom": 34.67, "magnetic_order": "none", "dimensions_of_bonding": 3, "is_polar": false, "nearest_neighbours_Å": {"Ge–S": 2.22, "Cs–S": 3.5}, "neighbours": {"Cs1": "6 S (2 at 3.53, 2 at 3.55 and 2 at 3.60 Å)", "Cs2": "6 S at 3.50 to 3.70 Å and 2 Ge at 3.64 and 3.70 Å [1 more S at 4.05 Å]", "Ge": "3 S (1 at 2.22, 1 at 2.36 and 1 at 2.37 Å) [GeS₃ trigonal pyramid]", "S1": "2 Ge at 2.36 and 2.37 Å (89° apart) and 4 Cs at 3.55 to 3.70 Å", "S2": "1 Ge at 2.22 Å and 5 Cs at 3.50 to 3.66 Å"}, "shortest_distances_of_other_pairs_Å": {"Ge–Ge": 3.32}, "lowest_mixture_of_other_formulas": [{"formula": "Cs2GeS3", "space_group": "C2/m", "share_of_atoms": 0.667, "formation_energy_eV_per_atom": -1.163, "structure_is_by_analogy": true}, {"formula": "Cs3GeS3", "space_group": "C2/m", "share_of_atoms": 0.259, "formation_energy_eV_per_atom": -1.259, "structure_is_by_analogy": true}, {"formula": "Ge", "share_of_atoms": 0.074}], "energy_above_that_mixture_meV_per_atom": 177}, "notes_on_the_results": {"notes": ["DFT reaches this structure both by itself and after a learned potential has taken the relaxation's first steps. No distortion of lower symmetry was looked for, except any that an order of spins or orbitals brings, so the crystal may be unstable against one.", "The crystal's relaxation moved far from the starting structure.", "Through its 3 S, Ge shares an edge with 1 Ge. That count leaves out Cs.", "No moments survive from a start with parallel spins."], "on_the_method": {"known_error": "On compounds with a large volume per atom in our tests, it missed measured formation enthalpies by 0.06 eV per atom and volumes by 1.7% on average. Its competing phases and elements may have used any of our builds. Put on one zero, their energies agreed within 0.13 meV per atom in nine of ten, but about one magnetic run in fifty ended in another state."}}, "run_times": {"relaxation_and_ground_state": ["The learned potential PET-MAD, first guess at the structure, which DFT may not use (18 atoms): 10 s on 4 vCPUs (Intel Xeon).", "r²SCAN+rVV10 single point, 5 runs (18 atoms): from 9 s to 29 s (both of those: 18 k-points, spin-polarised) on 16 vCPUs (Intel Xeon), summing to 84 s.", "r²SCAN+rVV10 relaxation, 4 runs (18 atoms): from 13 s (30 k-points, 2 steps) to 34 s (75 k-points, 9 steps) on 16 vCPUs (Intel Xeon), summing to 79 s.", "r²SCAN+rVV10 single point with band energies (18 atoms, 75 k-points, bands at 114 k-points): 43 s on 16 vCPUs (Intel Xeon).", "Together these used 56 vCPU-minutes."]}}